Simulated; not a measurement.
{"material": "P4/nmm NdSF(001) on P-4m2 HgCdTe₂(001) [zincblende (100)]", "family": "junctions of semiconductors and insulators", "design": {"substrate": "HgCdTe2", "film": "NdSF", "fit": 1}, "method": "One abrupt interface between two stoichiometric slabs in vacuum, at 0 K, with the film strained to the substrate. Indices are on the axes of each space group's standard setting. Each crystal was relaxed beforehand in r²SCAN+rVV10 in VASP. The learned potential PET-MAD ranked its faces and endings, and with D3 chose the arrangement, and but for magnetic metals and some other magnets set the film's thinning and inner displacements and each slab's far face, which DFT holds as they are. r²SCAN+rVV10 in our DFT code (PAW, 480 eV, dipole correction) relaxed up to 6 Å on each side of the interface, and the same atoms of each slab alone, for up to three pairs of endings. The values are those of the pair with the highest work of separation less the cost of its two cuts, which is the potential's less what the bare slabs gain in DFT. Band edges are those of the unstrained bulk crystals in HSE06, plus any spin–orbit shift from r²SCAN in VASP, lined up by the atoms' potentials in each slab's middle, and followed to the interface along any field there.", "check_against_measurements": {"summary": "The valence offsets were compared with published measurements on 103 pairs, whatever face was measured, and the conduction offsets on 40, many of them derived from measured gaps. They were 0.91 and 0.93 eV off (root mean square). Half of the valence offsets were within 0.38 eV, but 19 missed by over 1 eV, and the worst by 3.9 eV. Sorted afterwards, those with a face that is said to be made neutral by a partly filled plane, or with a warning of a field, did no better than predicting no change, and those with a gap of over 6 eV were about 1.2 eV off. The work and the dipole are unchecked. About a fifth of the library was added after this comparison: most of its magnets, ordered alloys and semimetals, every crystal of over 24 atoms, and those with Pr, Nd or a noble gas.", "properties": {"valence offset": {"bar": "missed, with a mean error in a change of 0.92 eV, against a bar of 0.35 and 1.76 for predicting no change", "least_change_taken_as_resolved": "0.95 eV"}, "conduction offset": {"bar": "missed, with a mean error in a change of 0.70 eV, against a bar of 0.35 and 1.42 for predicting no change", "least_change_taken_as_resolved": "0.95 eV"}}}, "warnings": ["Spin–orbit coupling may close or invert HgCdTe₂'s gap, which these edges don't allow for, so they may be out by a few tenths of an eV.", "Under this face, HgCdTe₂'s ordered cell has planes with unlike shares of Hg and Cd, where a random alloy's are alike. So its bare levels and the values belong to this ordering and ending, and needn't be the alloy's.", "The 4f electrons of Nd are held in the core, as for a trivalent atom, by pslibrary's PAW files with an added f projector that was set by agreement with VASP.", "HgCdTe₂ is a small ordered cell, which stands for a crystal whose mixed atoms are usually disordered. Its gap and band edges may differ from a random one's by a few tenths of an eV.", "In real NdSF, 4f levels can lie inside this gap, which may then be narrower, and neither code has them.", "Nothing tests how far the two crystals would react in time, or whether this interface could be grown. Other faces, endings or oxygen contents can give very different values."], "caution": "Some of these results are doubtful; see the notes after them.", "substrate": {"formula": "HgCdTe2", "space_group": "P-4m2", "lattice_lengths_A": [4.609, 4.609, 6.555], "face": "(001)", "cells_in_the_ending": 2, "outer_planes_before_relaxing": "Hg, Te₂ at 1.6 Å", "on_the_relaxed_bare_face": "each element's outermost atom lies at a depth of 0.0 Å for Hg, 0.1 Å for Te and 1.8 Å for Cd", "hse06_gap_eV": 0.43, "r2scan_rvv10_gap_without_spin_orbit_coupling_eV": 0.29, "spin_orbit_coupling_included": true, "bare_ionisation_energy_eV": 5.07, "bare_electron_affinity_eV": 4.63}, "film": {"formula": "NdSF", "space_group": "P4/nmm", "lattice_lengths_A": [3.932, 3.932, 6.899], "face": "(001)", "cells_in_the_ending": 1, "outer_planes_before_relaxing": "S, Nd at 0.9 Å, F₂ at 2.4 Å", "on_the_relaxed_bare_face": "each element's outermost atom lies at a depth of 0.0 Å for S, 0.9 Å for Nd and 2.3 Å for F", "note": "The lattice lengths are the unstrained crystal's, and the bare levels the strained film's.", "hse06_gap_eV": 2.05, "r2scan_rvv10_gap_without_spin_orbit_coupling_eV": 1.61, "spin_orbit_coupling_included": true, "bare_ionisation_energy_eV": 6.87, "bare_electron_affinity_eV": 4.82}, "fit": "5 cells of NdSF(001) on 4 of HgCdTe₂(001), with [2-10] along [010], in 85.0 Å² and 154 atoms; the film is strained by +4.8% and +4.8% in the plane and −5.5% along its normal", "values": {"valence_offset_eV": -1.71, "conduction_offset_eV": -0.09, "work_of_separation_J_per_m2": 0.3, "shortest_distance_across_A": 2.91, "interface_dipole_eV": 0.1, "alignment": "between types I and II, as the two conduction edges are nearly level"}, "standard_errors": {}, "definitions": {"valence_offset_eV": "The film's valence edge less the substrate's.", "conduction_offset_eV": "The film's conduction edge less the substrate's.", "work_of_separation_J_per_m2": "The energy to part the interface into two relaxed slabs, with the film still strained.", "shortest_distance_across_A": "The shortest distance between an atom of the substrate and one of the film.", "interface_dipole_eV": "How far joining raises the film's levels against the substrate's, from where a common vacuum level puts them."}, "search": ["the learned potential PET-MAD, with D3's dispersion, relaxed 32 placings, and has a work of separation of 0.28 J/m² for this one", "HgCdTe₂(001) is made neutral by a partly filled outer plane, and ends, before relaxing and in 2 cells of its face, in Hg, Te₂ at 1.6 Å", "NdSF ends, before relaxing and in one cell of its face, in S, Nd at 0.9 Å, F₂ at 2.4 Å", "HgCdTe₂'s indices are on its ordered cell's axes, and its (001) is the (100) face of its parent zincblende", "the potential has no spin, and was given La in place of Nd"], "other_endings": [], "bonding": "shortest distance across 2.91 Å (S–Hg, the film's atom first); contacts within 1.17 times their covalent radii and 0.7 Å of both atoms' shortest: Nd–Te 2.4 per nm² at 3.76 Å", "structure": {"cell_A": [[0.0, 9.218, 0.0], [-9.218, 0.0, 0.0], [0.0, 0.0, 57.6]], "symbols": "Hg Te Te Cd Cd Te Te Hg Hg Te Te Cd Cd Te Te Hg Hg Te Te Cd Cd Te Te Hg Hg Te Te Cd Cd Te Te Hg Hg Te Te Cd Cd Te Te Hg Hg Te Te Cd Cd Te Te Hg Hg Te Te Cd Cd Te Te Hg Hg Te Te Cd Cd Te Te Hg S Nd F F Nd S S Nd F F Nd S S Nd F F Nd S S Nd F F Nd S S Nd F F Nd S S Nd F F Nd S S Nd F F Nd S S Nd F F Nd S S Nd F F Nd S S Nd F F Nd S S Nd F F Nd S S Nd F F Nd S S Nd F F Nd S S Nd F F Nd S S Nd F F Nd S", "substrate_atoms": 64, "positions_from_the_learned_potential_A": [[-9.22, 0.0, 6.6], [-9.22, 6.58, 6.71], [-0.0, 2.63, 6.72], [-6.91, 2.3, 8.41], [-6.92, 6.9, 8.41], [-6.9, 4.6, 10.04], [-2.32, 4.6, 10.04], [0.0, 0.0, 11.69], [0.0, 4.61, 11.69], [-0.0, 6.91, 13.34], [0.0, 2.3, 13.34], [-6.91, 2.3, 14.97], [-6.91, 6.91, 14.97], [-6.91, 4.61, 16.6], [-2.3, 4.61, 16.6], [0.0, 0.0, 18.25], [0.0, 4.61, 18.25], [-0.0, 6.91, 19.89], [0.0, 2.3, 19.89], [-6.91, 2.3, 21.52], [-6.91, 6.91, 21.52], [-6.91, 4.61, 23.16], [-2.3, 4.61, 23.16], [0.0, 0.0, 24.8], [0.0, 4.61, 24.8], [-0.01, 6.9, 26.48], [-0.12, 2.32, 26.41], [-6.99, 2.17, 27.93], [-6.85, 6.77, 28.02], [-6.81, 4.4, 29.65], [-2.89, 4.72, 29.82], [-0.23, 4.46, 30.07], [-4.61, 4.61, 6.6], [-4.61, 1.98, 6.71], [-4.61, 7.24, 6.72], [-2.3, 6.91, 8.41], [-2.31, 2.3, 8.41], [-2.29, 9.21, 10.04], [-6.93, 9.21, 10.04], [-4.61, 4.61, 11.69], [-4.61, 0.0, 11.69], [-4.61, 2.3, 13.34], [-4.61, 6.91, 13.34], [-2.3, 6.91, 14.97], [-2.3, 2.3, 14.97], [-2.3, 0.0, 16.6], [-6.91, 0.0, 16.6], [-4.61, 4.61, 18.25], [-4.61, 0.0, 18.25], [-4.61, 2.3, 19.89], [-4.61, 6.91, 19.89], [-2.3, 6.91, 21.52], [-2.3, 2.3, 21.52], [-2.3, 0.0, 23.16], [-6.91, 0.0, 23.16], [-4.61, 4.61, 24.8], [-4.61, 0.0, 24.8], [-4.62, 2.29, 26.42], [-4.52, 6.93, 26.45], [-2.26, 7.04, 28.21], [-2.38, 2.42, 28.14], [-1.8, 0.2, 29.86], [-7.06, 9.11, 29.62], [-4.47, 0.22, 30.09], [-5.28, 8.21, 51.0], [-4.36, 1.75, 50.14], [-6.2, 0.83, 48.56], [-3.44, 9.13, 48.56], [-5.28, 8.21, 47.0], [-4.36, 1.76, 46.2], [-5.28, 8.21, 44.15], [-4.36, 1.76, 43.39], [-6.2, 0.84, 41.91], [-3.44, 9.13, 41.91], [-5.28, 8.21, 40.44], [-4.36, 1.76, 39.68], [-5.28, 8.21, 37.62], [-4.34, 1.76, 36.82], [-6.18, 0.86, 35.27], [-3.44, 9.15, 35.23], [-5.3, 8.19, 33.77], [-4.42, 1.73, 32.73], [-1.6, 0.84, 51.0], [-0.68, 3.59, 50.14], [-2.52, 2.67, 48.56], [-8.97, 1.75, 48.56], [-1.6, 0.83, 47.0], [-0.67, 3.6, 46.2], [-1.6, 0.84, 44.15], [-0.67, 3.6, 43.39], [-2.52, 2.68, 41.91], [-8.97, 1.76, 41.91], [-1.6, 0.84, 40.44], [-0.67, 3.6, 39.68], [-1.6, 0.84, 37.62], [-0.69, 3.59, 36.82], [-2.52, 2.67, 35.18], [-8.99, 1.79, 35.27], [-1.6, 0.79, 33.61], [-0.58, 3.58, 32.81], [-3.44, 4.52, 51.0], [-2.52, 7.28, 50.14], [-4.36, 6.36, 48.56], [-1.59, 5.44, 48.56], [-3.44, 4.52, 47.0], [-2.52, 7.29, 46.2], [-3.44, 4.52, 44.15], [-2.52, 7.29, 43.39], [-4.36, 6.37, 41.91], [-1.6, 5.44, 41.91], [-3.44, 4.52, 40.44], [-2.52, 7.29, 39.68], [-3.44, 4.52, 37.62], [-2.52, 7.28, 36.83], [-4.33, 6.36, 35.3], [-1.59, 5.4, 35.25], [-3.44, 4.55, 33.59], [-2.51, 7.25, 32.88], [-8.97, 6.37, 51.0], [-8.05, 9.13, 50.14], [-0.67, 8.2, 48.56], [-7.12, 7.28, 48.56], [-8.97, 6.36, 47.0], [-8.05, 9.13, 46.2], [-8.97, 6.37, 44.15], [-8.05, 9.13, 43.39], [-0.67, 8.21, 41.91], [-7.13, 7.29, 41.91], [-8.97, 6.37, 40.44], [-8.05, 9.13, 39.68], [-8.97, 6.37, 37.62], [-8.06, 9.15, 36.83], [-0.72, 8.2, 35.3], [-7.12, 7.29, 35.34], [-8.96, 6.39, 33.8], [-8.1, 9.1, 33.0], [-7.13, 2.68, 51.0], [-6.21, 5.44, 50.14], [-8.05, 4.52, 48.56], [-5.28, 3.6, 48.56], [-7.13, 2.68, 47.0], [-6.2, 5.44, 46.2], [-7.13, 2.68, 44.15], [-6.2, 5.45, 43.39], [-8.05, 4.52, 41.91], [-5.28, 3.6, 41.91], [-7.13, 2.68, 40.44], [-6.2, 5.44, 39.68], [-7.13, 2.68, 37.62], [-6.19, 5.43, 36.83], [-8.04, 4.51, 35.27], [-5.26, 3.58, 35.23], [-7.11, 2.68, 33.7], [-6.18, 5.54, 32.95]], "relaxed_positions_A": [[-9.22, 0.0, 6.6], [-9.22, 6.58, 6.71], [-0.0, 2.63, 6.72], [-6.91, 2.3, 8.41], [-6.92, 6.9, 8.41], [-6.9, 4.6, 10.04], [-2.32, 4.6, 10.04], [0.0, 0.0, 11.69], [0.0, 4.61, 11.69], [0.0, 6.91, 13.34], [0.0, 2.3, 13.34], [-6.91, 2.3, 14.97], [-6.91, 6.91, 14.97], [-6.91, 4.61, 16.6], [-2.3, 4.61, 16.6], [0.0, 0.0, 18.25], [0.0, 4.61, 18.25], [0.0, 6.91, 19.89], [0.0, 2.3, 19.89], [-6.91, 2.3, 21.52], [-6.91, 6.91, 21.52], [-6.91, 4.61, 23.16], [-2.3, 4.61, 23.16], [0.0, 0.0, 24.8], [0.0, 4.61, 24.8], [-0.04, 6.9, 26.48], [-0.11, 2.32, 26.42], [-6.96, 2.21, 27.92], [-6.87, 6.81, 28.01], [-6.78, 4.45, 29.64], [-2.89, 4.69, 29.88], [-0.2, 4.45, 30.09], [-4.61, 4.61, 6.6], [-4.61, 1.98, 6.71], [-4.61, 7.24, 6.72], [-2.3, 6.91, 8.41], [-2.31, 2.3, 8.41], [-2.29, 9.21, 10.04], [-6.93, 9.21, 10.04], [-4.61, 4.61, 11.69], [-4.61, 0.0, 11.69], [-4.61, 2.3, 13.34], [-4.61, 6.91, 13.34], [-2.3, 6.91, 14.97], [-2.3, 2.3, 14.97], [-2.3, 0.0, 16.6], [-6.91, 0.0, 16.6], [-4.61, 4.61, 18.25], [-4.61, 0.0, 18.25], [-4.61, 2.3, 19.89], [-4.61, 6.91, 19.89], [-2.3, 6.91, 21.52], [-2.3, 2.3, 21.52], [-2.3, 0.0, 23.16], [-6.91, 0.0, 23.16], [-4.61, 4.61, 24.8], [-4.61, 0.0, 24.8], [-4.58, 2.29, 26.42], [-4.51, 6.93, 26.46], [-2.28, 7.03, 28.26], [-2.36, 2.41, 28.17], [-1.8, 0.2, 29.91], [-7.09, 9.14, 29.62], [-4.49, 0.23, 30.12], [-5.27, 8.21, 50.82], [-4.35, 1.75, 49.96], [-6.2, 0.83, 48.39], [-3.43, 9.12, 48.39], [-5.27, 8.2, 46.83], [-4.35, 1.75, 46.03], [-5.27, 8.21, 43.97], [-4.35, 1.75, 43.21], [-6.2, 0.83, 41.74], [-3.43, 9.13, 41.74], [-5.27, 8.21, 40.26], [-4.35, 1.75, 39.51], [-5.27, 8.21, 37.45], [-4.33, 1.76, 36.68], [-6.16, 0.86, 35.22], [-3.43, 9.16, 35.18], [-5.28, 8.19, 33.81], [-4.43, 1.72, 32.76], [-1.59, 0.83, 50.82], [-0.67, 3.59, 49.96], [-2.51, 2.67, 48.39], [-8.96, 1.75, 48.39], [-1.59, 0.83, 46.83], [-0.66, 3.6, 46.03], [-1.59, 0.83, 43.97], [-0.66, 3.6, 43.21], [-2.51, 2.68, 41.74], [-8.96, 1.75, 41.74], [-1.59, 0.83, 40.26], [-0.66, 3.6, 39.51], [-1.59, 0.83, 37.45], [-0.68, 3.58, 36.68], [-2.52, 2.67, 35.1], [-8.99, 1.79, 35.22], [-1.59, 0.78, 33.62], [-0.55, 3.58, 32.84], [-3.43, 4.52, 50.82], [-2.51, 7.28, 49.96], [-4.35, 6.36, 48.39], [-1.58, 5.44, 48.39], [-3.43, 4.52, 46.83], [-2.51, 7.28, 46.03], [-3.43, 4.52, 43.97], [-2.51, 7.29, 43.21], [-4.35, 6.36, 41.74], [-1.59, 5.44, 41.74], [-3.43, 4.52, 40.26], [-2.51, 7.28, 39.51], [-3.43, 4.52, 37.45], [-2.51, 7.28, 36.69], [-4.32, 6.36, 35.24], [-1.58, 5.39, 35.19], [-3.43, 4.55, 33.6], [-2.51, 7.25, 32.92], [-8.96, 6.36, 50.82], [-8.04, 9.12, 49.96], [-0.66, 8.2, 48.39], [-7.11, 7.28, 48.39], [-8.96, 6.36, 46.83], [-8.04, 9.13, 46.03], [-8.96, 6.36, 43.97], [-8.04, 9.13, 43.21], [-0.66, 8.21, 41.74], [-7.12, 7.28, 41.74], [-8.96, 6.36, 40.26], [-8.04, 9.13, 39.51], [-8.96, 6.36, 37.45], [-8.05, 9.15, 36.67], [-0.72, 8.2, 35.24], [-7.12, 7.29, 35.29], [-8.95, 6.38, 33.84], [-8.08, 9.1, 33.06], [-7.12, 2.67, 50.82], [-6.2, 5.43, 49.96], [-8.04, 4.51, 48.39], [-5.27, 3.59, 48.39], [-7.12, 2.67, 46.83], [-6.19, 5.44, 46.03], [-7.12, 2.68, 43.97], [-6.19, 5.44, 43.21], [-8.04, 4.52, 41.74], [-5.27, 3.6, 41.74], [-7.12, 2.67, 40.26], [-6.19, 5.44, 39.51], [-7.12, 2.68, 37.45], [-6.18, 5.43, 36.68], [-8.04, 4.5, 35.23], [-5.24, 3.57, 35.17], [-7.11, 2.67, 33.75], [-6.18, 5.53, 33.01]], "largest_force_eV_per_A": 0.015}, "notes_on_the_results": {"warnings": ["HgCdTe₂'s bare levels, and so the dipole, are those of its partly filled plane, and may be far from a real surface's. So may the line-up, where the crystals hardly bond.", "In the slab of NdSF, the elements' potentials have shifted from the bulk's by amounts that differ by 0.30 eV, and their mean places its edges.", "The joined cell has rearranged, moving an atom of Hg in HgCdTe₂ by 1.3 Å, and another search could end elsewhere.", "Alone, the slab of HgCdTe₂ has rearranged, moving an atom of Hg by 1.5 Å, much as in the joined cell. Its bare levels are that slab's, and the work is measured against it."]}, "run_times": ["structure search with the learned potential PET-MAD and D3 (154 atoms): 182 s on 16 vCPUs (AMD EPYC).", "r²SCAN+rVV10 potentials and edges of a bulk crystal in our DFT code, 2 runs (4 to 6 atoms): 4 s each on 16 vCPUs (AMD EPYC).", "HSE06 band edges of a bulk crystal in our DFT code (4 atoms): 8 s on 16 vCPUs (AMD EPYC).", "HSE06 band edges of a bulk crystal in our DFT code (6 atoms): 16 s on 16 vCPUs (AMD EPYC).", "r²SCAN+rVV10 relaxation of a slab in our DFT code, 3 runs (64 to 154 atoms): 93 to 911 s each on 16 vCPUs (Intel Xeon).", "r²SCAN+rVV10 single point of a slab in our DFT code, 3 runs (64 to 154 atoms): 54 to 236 s each on 16 vCPUs (Intel Xeon)."]}